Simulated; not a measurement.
{"formula": "Pb2As2Po5", "space_group": "P-3m1", "property": "Bader charges", "method": {"name": "r²SCAN+rVV10, with Bader's analysis of the density", "program": "our DFT code", "known_error": "In our tests on over 100 crystals, our DFT code's and VASP's mean charges of an element differed by 0.01 e in the median, and by about 0.3 e at most, in perchlorates, where our DFT code's match a calculation with all the electrons."}, "notes": ["Sites are numbered by element in the order of the structure's list, and are given only where an element's atoms differ by 0.05 e or more.", "A Bader charge is not an oxidation state: in a salt it's usually smaller, and in an alloy it also counts how the atoms share the space.", "Our own script averages the atoms' charges, and gives any maximum of the density on a bond between two like atoms of a non-metal or metalloid to those atoms.", "Electrons between the atoms, as in an electride, count as an atom's unless the density has a maximum there.", "The values leave out spin–orbit coupling.", "The remaining notes are on the crystal's structure and ground state.", "Nearly all the compounds of Po from which the hull is built are copies of like elements' compounds, so a missing competing phase is likelier than usual."], "caution": "The crystal's structure or ground state is in some doubt; see the notes after the results.", "values": {"mean_charges_e": {"Pb": 0.53, "As": -0.01, "Po": -0.21}, "charges_of_unlike_sites_e": {"Po1": -0.56, "Po2": 0.04, "Po3": -0.28}, "mean_basin_volumes_Å3": {"Pb": 28.9, "As": 23.9, "Po": 37.3}}, "structure": {"cell": {"a": 4.391, "c": 17.511}, "sites": [["Pb", "2d", "1/3", "2/3", 0.1184], ["As", "2c", 0, 0, 0.3396], ["Po", "1a", 0, 0, 0], ["Po", "2d", "1/3", "2/3", 0.426], ["Po", "2d", "1/3", "2/3", 0.7639]], "relaxed_in": "r²SCAN+rVV10", "starting_structure": "a guess, made by putting other elements into a structure that a learned potential had relaxed, and scaling its cell"}, "ground_state": {"method": "r²SCAN+rVV10", "program": "our DFT code", "energy_above_hull_meV_per_atom": 85, "magnetic_order": "none"}, "notes_on_the_results": {"notes": ["The remaining notes are on the crystal's structure and ground state.", "The ground state's bands, in r²SCAN+rVV10, touch or overlap only slightly, and that functional can close a real gap.", "Spin–orbit coupling takes the ground state's density of states at the Fermi level from 0.00 to 0.06 per eV per atom."]}, "run_times": {"this_property": ["Our DFT code, r²SCAN+rVV10 single point with Bader charges (9 atoms, 363 k-points): 24 s on 16 vCPUs (Intel Xeon)."]}}